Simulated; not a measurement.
{"formula": "TiMoB3", "space_group": "Cmcm", "property": "orbital make-up of the electronic states", "method": {"name": "r²SCAN, with Löwdin's projections of the states", "program": "our DFT code", "known_error": "In our tests on 61 crystals, our DFT code and VASP agreed within 0.05 eV on a centre and 1 point on a share nine times in ten, but another choice of orbitals often changes a share by 10 to 60% of itself, and typically moves a centre by 0.1 eV, or by 0.3 for an early metal's d and 0.7 for a metal's p."}, "notes": ["Our DFT code projects the states on free atoms' orbitals, made orthogonal by Löwdin's method, and our own script averages over energy, so counts and shares are approximate.", "A shell's centre is the mean energy of the middle 80% of its filled states, over all its element's atoms, and its marks are the means around their 10% and 90% points. Its count includes its share of the bonds, so a formally empty shell has one too.", "Energies are from the Fermi level, and states are counted down to −17 eV. A shell may have gaps between its marks, so its centre is a mean and needn't be a level. Weight in a distant band can pull a mark far out, and the centre too.", "Densities of states are of both spins, and are converged to about 5%, except beside narrow peaks and in dips. Those at the Fermi level are averaged over about 0.1 eV, so beside a steep edge they take in its tail.", "The rest of the states lies in shells that aren't named, such as most elements' outer s, or in no orbital, as between the atoms. Most metals' empty p shells aren't projected on, so their neighbours' counts and shares take in part of that weight."], "structure": {"cell": {"a": 3.181, "b": 18.969, "c": 3.053}, "sites": [["Ti", "4c", 0, 0.07, 0.25], ["Mo", "4c", 0, 0.7962, 0.25], ["B", "4c", 0, 0.3849, 0.25], ["B", "4c", 0, 0.4773, 0.25], ["B", "4c", 0, 0.6642, 0.25]], "relaxed_in": "r²SCAN", "starting_structure": "a guess, made by putting other elements into another crystal's structure, and relaxing or resizing it with learned potentials"}, "values": {"filled_shells": {"Ti 3d": {"electrons_per_atom": 2.9, "centre_eV": -3.36, "lower_mark_eV": -8.3, "upper_mark_eV": -0.7}, "Mo 4d": {"electrons_per_atom": 5.1, "centre_eV": -3.78, "lower_mark_eV": -7.5, "upper_mark_eV": -0.9}, "B 2p": {"electrons_per_atom": 2.5, "centre_eV": -5.38, "lower_mark_eV": -9.9, "upper_mark_eV": -2.6}}, "states_at_the_fermi_level_per_eV_per_atom": 0.3, "mean_states_per_eV_per_atom_in_ranges_from_the_fermi_level": {"−1.5 to 0 eV": 0.2, "−0.3 to 0 eV": 0.31, "0 to 0.3 eV": 0.26, "0 to 1.5 eV": 0.4}, "shares_at_the_fermi_level_percent": {"Mo 4d": 44, "Ti 3d": 39, "B 2p": 15, "the rest": 2}, "states_at_the_fermi_level_per_eV_per_atom_of_its_element": {"Ti 3d": 0.58, "Mo 4d": 0.66, "B 2p": 0.073}}, "ground_state": {"method": "r²SCAN", "program": "our DFT code", "energy_above_hull_meV_per_atom": 16, "magnetic_order": "none"}, "notes_on_the_results": {"notes": ["Within 1.5 eV of the Fermi level the density of states, per eV and atom and averaged over about 0.1 eV, is highest (0.67) at the upper end of that range. Within 1.5 eV of the Fermi level it is lowest (0.11) at −1.00 eV."]}, "run_times": {"this_property": ["Our DFT code, r²SCAN single point with density of states (10 atoms, 1,452 k-points, 21×21×21 k-mesh for the density of states): 33 s on 16 vCPUs (AMD EPYC)."]}}